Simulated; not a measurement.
{"material": "Pm-3m CsBr(110) on P6₃/mmc MoSe₂(0001)", "family": "junctions of semiconductors and insulators", "design": {"substrate": "MoSe2", "film": "CsBr", "fit": 1}, "method": "One abrupt interface between two stoichiometric slabs in vacuum, at 0 K, with the film strained to the substrate. Indices are on the axes of each space group's standard setting. Each crystal was relaxed beforehand in r²SCAN+rVV10 in VASP. The learned potential PET-MAD ranked its faces and endings, and with D3 chose the arrangement, and but for magnetic metals and some other magnets set the film's thinning and inner displacements and each slab's far face, which DFT holds as they are. r²SCAN+rVV10 in our DFT code (PAW, 480 eV, dipole correction) relaxed up to 6 Å on each side of the interface, and the same atoms of each slab alone, for up to three pairs of endings. The values are those of the pair with the highest work of separation less the cost of its two cuts, which is the potential's less what the bare slabs gain in DFT. Band edges are those of the unstrained bulk crystals in HSE06, plus any spin–orbit shift from r²SCAN in VASP, lined up by the atoms' potentials in each slab's middle, and followed to the interface along any field there.", "check_against_measurements": {"summary": "The valence offsets were compared with published measurements on 103 pairs, whatever face was measured, and the conduction offsets on 40, many of them derived from measured gaps. They were 0.91 and 0.93 eV off (root mean square). Half of the valence offsets were within 0.38 eV, but 19 missed by over 1 eV, and the worst by 3.9 eV. Sorted afterwards, those with a face that is said to be made neutral by a partly filled plane, or with a warning of a field, did no better than predicting no change, and those with a gap of over 6 eV were about 1.2 eV off. The work and the dipole are unchecked. About a fifth of the library was added after this comparison: most of its magnets, ordered alloys and semimetals, every crystal of over 24 atoms, and those with Pr, Nd or a noble gas.", "properties": {"valence offset": {"bar": "missed, with a mean error in a change of 0.92 eV, against a bar of 0.35 and 1.76 for predicting no change", "least_change_taken_as_resolved": "0.95 eV"}, "conduction offset": {"bar": "missed, with a mean error in a change of 0.70 eV, against a bar of 0.35 and 1.42 for predicting no change", "least_change_taken_as_resolved": "0.95 eV"}}}, "warnings": ["Nothing tests how far the two crystals would react in time, or whether this interface could be grown. Other faces, endings or oxygen contents can give very different values."], "substrate": {"formula": "MoSe2", "space_group": "P6_3/mmc", "lattice_lengths_A": [3.31, 3.31, 13.126], "face": "(0001)", "cells_in_the_ending": 1, "outer_planes_before_relaxing": "Se, Mo at 1.7 Å", "on_the_relaxed_bare_face": "each element's outermost atom lies at a depth of 0.0 Å for Se and 1.7 Å for Mo", "hse06_gap_eV": 1.4, "r2scan_rvv10_gap_without_spin_orbit_coupling_eV": 1.0, "spin_orbit_coupling_included": true, "bare_ionisation_energy_eV": 5.4, "bare_electron_affinity_eV": 4.0}, "film": {"formula": "CsBr", "space_group": "Pm-3m", "lattice_lengths_A": [4.271, 4.271, 4.271], "face": "(110)", "cells_in_the_ending": 1, "outer_planes_before_relaxing": "CsBr, CsBr at 3.0 Å", "on_the_relaxed_bare_face": "each element's outermost atom lies at a depth of 0.0 Å for Br and 0.0 Å for Cs", "note": "The lattice lengths are the unstrained crystal's, and the bare levels the strained film's.", "hse06_gap_eV": 5.57, "r2scan_rvv10_gap_without_spin_orbit_coupling_eV": 5.26, "spin_orbit_coupling_included": true, "bare_ionisation_energy_eV": 6.13, "bare_electron_affinity_eV": 0.56}, "fit": "4 cells of CsBr(110) on 11 of MoSe₂(0001), with [001] along [5-4-10], in 104.4 Å² and 180 atoms; the film is strained by +3.9% and −2.6% in the plane and −0.2% along its normal", "values": {"valence_offset_eV": -0.96, "conduction_offset_eV": 3.21, "work_of_separation_J_per_m2": 0.25, "shortest_distance_across_A": 3.65, "interface_dipole_eV": -0.23, "alignment": "straddling (type I), with the lower conduction edge in MoSe₂ and the higher valence edge in MoSe₂"}, "standard_errors": {}, "definitions": {"valence_offset_eV": "The film's valence edge less the substrate's.", "conduction_offset_eV": "The film's conduction edge less the substrate's.", "work_of_separation_J_per_m2": "The energy to part the interface into two relaxed slabs, with the film still strained.", "shortest_distance_across_A": "The shortest distance between an atom of the substrate and one of the film.", "interface_dipole_eV": "How far joining raises the film's levels against the substrate's, from where a common vacuum level puts them."}, "search": ["the learned potential PET-MAD, with D3's dispersion, relaxed 32 placings, and has a work of separation of 0.28 J/m² for this one", "MoSe₂ ends, before relaxing and in one cell of its face, in Se, Mo at 1.7 Å", "CsBr ends, before relaxing and in one cell of its face, in CsBr, CsBr at 3.0 Å"], "other_endings": [], "bonding": "shortest distance across 3.65 Å (Br–Se, the film's atom first); contacts within 1.17 times their covalent radii and 0.7 Å of both atoms' shortest: Cs–Se 6.7 per nm² at 3.67–3.91 Å", "structure": {"cell_A": [[-1.655, 8.6, 0.0], [-11.585, -2.867, 0.0], [0.0, 0.0, 56.0]], "symbols": "Se Mo Se Se Mo Se Se Mo Se Se Mo Se Se Mo Se Se Mo Se Se Mo Se Se Mo Se Se Mo Se Se Mo Se Se Mo Se Se Mo Se Se Mo Se Se Mo Se Se Mo Se Se Mo Se Se Mo Se Se Mo Se Se Mo Se Se Mo Se Se Mo Se Se Mo Se Se Mo Se Se Mo Se Se Mo Se Se Mo Se Se Mo Se Se Mo Se Se Mo Se Se Mo Se Se Mo Se Se Mo Se Se Mo Se Se Mo Se Se Mo Se Se Mo Se Se Mo Se Se Mo Se Se Mo Se Se Mo Se Se Mo Se Se Mo Se Se Mo Se Se Mo Se Cs Br Cs Br Cs Br Cs Br Cs Br Cs Br Cs Br Cs Br Cs Br Cs Br Cs Br Cs Br Cs Br Cs Br Cs Br Cs Br Cs Br Cs Br Cs Br Cs Br Cs Br Cs Br Cs Br Cs Br", "substrate_atoms": 132, "positions_from_the_learned_potential_A": [[-8.27, 0.96, 7.15], [-9.93, 1.91, 8.8], [-8.27, 0.95, 10.45], [-9.93, 1.91, 13.74], [-8.27, 0.96, 15.39], [-9.93, 1.91, 17.05], [-8.27, 0.96, 20.3], [-9.93, 1.91, 21.96], [-8.27, 0.96, 23.62], [-9.94, 1.92, 26.92], [-8.29, 0.96, 28.57], [-9.94, 1.92, 30.22], [-9.93, 3.82, 7.15], [-11.58, 4.78, 8.8], [-9.93, 3.82, 10.45], [-11.58, 4.78, 13.74], [-9.93, 3.82, 15.39], [-11.58, 4.78, 17.05], [-9.93, 3.82, 20.3], [-11.58, 4.78, 21.96], [-9.93, 3.82, 23.62], [-11.6, 4.79, 26.92], [-9.94, 3.83, 28.57], [-11.6, 4.78, 30.22], [-4.96, 0.96, 7.15], [-6.62, 1.91, 8.8], [-4.96, 0.95, 10.45], [-6.62, 1.91, 13.74], [-4.96, 0.96, 15.39], [-6.62, 1.91, 17.05], [-4.96, 0.96, 20.3], [-6.62, 1.91, 21.96], [-4.96, 0.96, 23.62], [-6.64, 1.92, 26.9], [-4.98, 0.97, 28.55], [-6.63, 1.92, 30.2], [-6.62, 3.82, 7.15], [-8.27, 4.78, 8.8], [-6.62, 3.82, 10.45], [-8.27, 4.78, 13.74], [-6.62, 3.82, 15.39], [-8.27, 4.78, 17.05], [-6.62, 3.82, 20.3], [-8.27, 4.78, 21.96], [-6.62, 3.82, 23.62], [-8.29, 4.78, 26.9], [-6.63, 3.83, 28.55], [-8.28, 4.79, 30.21], [-8.27, 6.69, 7.15], [-8.27, -0.96, 8.8], [-8.27, 6.69, 10.45], [-8.27, -0.96, 13.74], [-8.27, 6.69, 15.39], [-8.27, -0.96, 17.05], [-8.27, 6.69, 20.3], [-8.27, -0.96, 21.96], [-8.27, 6.69, 23.62], [-8.3, -0.95, 26.91], [-8.29, 6.69, 28.55], [-8.29, -0.96, 30.22], [-1.65, 0.96, 7.15], [-3.31, 1.91, 8.8], [-1.65, 0.95, 10.45], [-3.31, 1.91, 13.74], [-1.66, 0.96, 15.39], [-3.31, 1.91, 17.05], [-1.66, 0.96, 20.3], [-3.31, 1.91, 21.96], [-1.66, 0.96, 23.62], [-3.32, 1.92, 26.9], [-1.67, 0.97, 28.56], [-3.34, 1.92, 30.2], [-3.31, 3.82, 7.15], [-4.96, 4.78, 8.8], [-3.31, 3.82, 10.45], [-4.96, 4.78, 13.74], [-3.31, 3.82, 15.39], [-4.96, 4.78, 17.05], [-3.31, 3.82, 20.3], [-4.96, 4.78, 21.96], [-3.31, 3.82, 23.62], [-4.98, 4.79, 26.9], [-3.33, 3.83, 28.56], [-4.98, 4.79, 30.2], [-4.96, 6.69, 7.15], [-4.96, -0.96, 8.8], [-4.96, 6.69, 10.45], [-4.96, -0.96, 13.74], [-4.96, 6.69, 15.39], [-4.96, -0.96, 17.05], [-4.96, 6.69, 20.3], [-4.96, -0.96, 21.96], [-4.96, 6.69, 23.62], [-4.98, -0.95, 26.9], [-4.97, 6.7, 28.55], [-4.98, -0.94, 30.19], [-9.93, -1.91, 7.15], [-11.58, -0.96, 8.8], [-9.93, -1.91, 10.45], [-11.58, -0.96, 13.74], [-9.93, -1.91, 15.39], [-11.58, -0.96, 17.05], [-9.93, -1.91, 20.3], [-11.58, -0.96, 21.96], [-9.93, -1.91, 23.62], [-11.6, -0.94, 26.92], [-9.94, -1.9, 28.57], [-11.61, -0.94, 30.22], [-11.58, 0.96, 7.15], [-1.65, 4.78, 8.8], [-11.58, 0.95, 10.45], [-1.66, 4.78, 13.74], [-11.58, 0.96, 15.39], [-1.66, 4.78, 17.05], [-11.58, 0.96, 20.3], [-1.66, 4.78, 21.96], [-11.58, 0.96, 23.62], [-1.67, 4.79, 26.92], [-11.6, 0.97, 28.57], [-1.68, 4.79, 30.21], [-1.65, 6.69, 7.15], [-3.31, 7.64, 8.8], [-1.65, 6.69, 10.45], [-3.31, 7.64, 13.74], [-1.66, 6.69, 15.39], [-3.31, 7.64, 17.05], [-1.66, 6.69, 20.3], [-3.31, 7.64, 21.96], [-1.66, 6.69, 23.62], [-3.32, 7.66, 26.91], [-1.67, 6.7, 28.57], [-3.33, 7.66, 30.21], [-2.96, 4.11, 48.84], [-12.06, 4.11, 48.85], [-5.84, 3.4, 45.84], [-3.38, 6.26, 45.84], [-2.96, 4.11, 42.81], [-6.27, 5.54, 42.81], [-5.85, 3.39, 39.8], [-3.37, 6.26, 39.8], [-2.95, 4.11, 36.72], [-6.27, 5.54, 36.81], [-5.86, 3.4, 33.67], [-3.38, 6.23, 33.8], [-8.75, 2.68, 48.84], [-6.27, 5.54, 48.85], [-11.63, 1.97, 45.84], [-9.17, 4.82, 45.84], [-8.75, 2.68, 42.81], [-12.06, 4.11, 42.81], [-11.65, 1.96, 39.8], [-9.16, 4.83, 39.8], [-8.75, 2.67, 36.73], [-12.06, 4.11, 36.78], [-11.64, 1.95, 33.68], [-9.18, 4.83, 33.84], [-2.13, -0.19, 48.84], [-11.23, -0.19, 48.85], [-5.01, -0.9, 45.84], [-2.55, 1.96, 45.84], [-2.13, -0.19, 42.81], [-5.44, 1.24, 42.81], [-5.03, -0.91, 39.8], [-2.54, 1.96, 39.8], [-2.11, -0.19, 36.74], [-5.44, 1.25, 36.81], [-5.03, -0.9, 33.88], [-2.53, 1.95, 33.85], [-7.92, -1.62, 48.84], [-5.44, 1.24, 48.85], [-10.81, -2.33, 45.84], [-8.34, 0.52, 45.84], [-7.92, -1.62, 42.81], [-11.23, -0.19, 42.81], [-10.82, -2.34, 39.8], [-8.34, 0.53, 39.8], [-7.94, -1.63, 36.74], [-11.23, -0.19, 36.78], [-10.81, -2.34, 33.69], [-8.32, 0.54, 33.81]], "relaxed_positions_A": [[-8.27, 0.96, 7.15], [-9.93, 1.91, 8.8], [-8.27, 0.95, 10.45], [-9.93, 1.91, 13.74], [-8.27, 0.96, 15.39], [-9.93, 1.91, 17.05], [-8.27, 0.96, 20.3], [-9.93, 1.91, 21.96], [-8.27, 0.96, 23.62], [-9.94, 1.92, 26.9], [-8.29, 0.96, 28.55], [-9.93, 1.92, 30.21], [-9.93, 3.82, 7.15], [-11.58, 4.78, 8.8], [-9.93, 3.82, 10.45], [-11.58, 4.78, 13.74], [-9.93, 3.82, 15.39], [-11.58, 4.78, 17.05], [-9.93, 3.82, 20.3], [-11.58, 4.78, 21.96], [-9.93, 3.82, 23.62], [-11.59, 4.79, 26.9], [-9.93, 3.83, 28.55], [-11.59, 4.78, 30.21], [-4.96, 0.96, 7.15], [-6.62, 1.91, 8.8], [-4.96, 0.95, 10.45], [-6.62, 1.91, 13.74], [-4.96, 0.96, 15.39], [-6.62, 1.91, 17.05], [-4.96, 0.96, 20.3], [-6.62, 1.91, 21.96], [-4.96, 0.96, 23.62], [-6.64, 1.91, 26.88], [-4.98, 0.97, 28.53], [-6.63, 1.92, 30.19], [-6.62, 3.82, 7.15], [-8.27, 4.78, 8.8], [-6.62, 3.82, 10.45], [-8.27, 4.78, 13.74], [-6.62, 3.82, 15.39], [-8.27, 4.78, 17.05], [-6.62, 3.82, 20.3], [-8.27, 4.78, 21.96], [-6.62, 3.82, 23.62], [-8.29, 4.78, 26.88], [-6.63, 3.83, 28.53], [-8.27, 4.79, 30.2], [-8.27, 6.69, 7.15], [-8.27, -0.96, 8.8], [-8.27, 6.69, 10.45], [-8.27, -0.96, 13.74], [-8.27, 6.69, 15.39], [-8.27, -0.96, 17.05], [-8.27, 6.69, 20.3], [-8.27, -0.96, 21.96], [-8.27, 6.69, 23.62], [-8.29, -0.95, 26.89], [-8.29, 6.69, 28.54], [-8.28, -0.96, 30.21], [-1.65, 0.96, 7.15], [-3.31, 1.91, 8.8], [-1.65, 0.95, 10.45], [-3.31, 1.91, 13.74], [-1.66, 0.96, 15.39], [-3.31, 1.91, 17.05], [-1.66, 0.96, 20.3], [-3.31, 1.91, 21.96], [-1.66, 0.96, 23.62], [-3.32, 1.92, 26.88], [-1.67, 0.97, 28.54], [-3.33, 1.92, 30.19], [-3.31, 3.82, 7.15], [-4.96, 4.78, 8.8], [-3.31, 3.82, 10.45], [-4.96, 4.78, 13.74], [-3.31, 3.82, 15.39], [-4.96, 4.78, 17.05], [-3.31, 3.82, 20.3], [-4.96, 4.78, 21.96], [-3.31, 3.82, 23.62], [-4.97, 4.79, 26.88], [-3.32, 3.83, 28.54], [-4.98, 4.79, 30.19], [-4.96, 6.69, 7.15], [-4.96, -0.96, 8.8], [-4.96, 6.69, 10.45], [-4.96, -0.96, 13.74], [-4.96, 6.69, 15.39], [-4.96, -0.96, 17.05], [-4.96, 6.69, 20.3], [-4.96, -0.96, 21.96], [-4.96, 6.69, 23.62], [-4.97, -0.95, 26.88], [-4.97, 6.7, 28.54], [-4.97, -0.95, 30.18], [-9.93, -1.91, 7.15], [-11.58, -0.96, 8.8], [-9.93, -1.91, 10.45], [-11.58, -0.96, 13.74], [-9.93, -1.91, 15.39], [-11.58, -0.96, 17.05], [-9.93, -1.91, 20.3], [-11.58, -0.96, 21.96], [-9.93, -1.91, 23.62], [-11.59, -0.94, 26.9], [-9.94, -1.9, 28.55], [-11.6, -0.94, 30.21], [-11.58, 0.96, 7.15], [-1.65, 4.78, 8.8], [-11.58, 0.95, 10.45], [-1.66, 4.78, 13.74], [-11.58, 0.96, 15.39], [-1.66, 4.78, 17.05], [-11.58, 0.96, 20.3], [-1.66, 4.78, 21.96], [-11.58, 0.96, 23.62], [-1.66, 4.79, 26.89], [-11.6, 0.97, 28.55], [-1.68, 4.79, 30.2], [-1.65, 6.69, 7.15], [-3.31, 7.64, 8.8], [-1.65, 6.69, 10.45], [-3.31, 7.64, 13.74], [-1.66, 6.69, 15.39], [-3.31, 7.64, 17.05], [-1.66, 6.69, 20.3], [-3.31, 7.64, 21.96], [-1.66, 6.69, 23.62], [-3.32, 7.66, 26.88], [-1.67, 6.7, 28.55], [-3.32, 7.66, 30.21], [-2.96, 4.11, 48.75], [-12.06, 4.11, 48.77], [-5.84, 3.4, 45.75], [-3.38, 6.26, 45.75], [-2.96, 4.11, 42.73], [-6.27, 5.54, 42.73], [-5.85, 3.39, 39.71], [-3.37, 6.26, 39.71], [-2.95, 4.11, 36.7], [-6.27, 5.53, 36.72], [-5.86, 3.4, 33.72], [-3.38, 6.23, 33.69], [-8.75, 2.68, 48.75], [-6.27, 5.54, 48.77], [-11.63, 1.97, 45.75], [-9.17, 4.82, 45.75], [-8.75, 2.68, 42.73], [-12.06, 4.11, 42.73], [-11.64, 1.96, 39.71], [-9.16, 4.83, 39.71], [-8.75, 2.68, 36.7], [-12.06, 4.11, 36.7], [-11.64, 1.95, 33.72], [-9.19, 4.84, 33.75], [-2.13, -0.19, 48.75], [-11.23, -0.19, 48.77], [-5.01, -0.9, 45.75], [-2.55, 1.96, 45.75], [-2.13, -0.19, 42.73], [-5.44, 1.25, 42.73], [-5.03, -0.9, 39.71], [-2.54, 1.96, 39.71], [-2.12, -0.19, 36.71], [-5.44, 1.26, 36.73], [-5.03, -0.9, 33.85], [-2.52, 1.95, 33.75], [-7.92, -1.62, 48.75], [-5.44, 1.24, 48.77], [-10.81, -2.33, 45.75], [-8.34, 0.52, 45.75], [-7.92, -1.62, 42.73], [-11.23, -0.19, 42.73], [-10.82, -2.34, 39.71], [-8.34, 0.53, 39.71], [-7.93, -1.62, 36.71], [-11.23, -0.19, 36.71], [-10.81, -2.34, 33.72], [-8.32, 0.55, 33.69]], "largest_force_eV_per_A": 0.019}, "run_times": ["structure search with the learned potential PET-MAD and D3 (180 atoms): 316 s on 16 vCPUs (AMD EPYC).", "r²SCAN+rVV10 potentials and edges of a bulk crystal in our DFT code, 2 runs (2 to 6 atoms): 4 to 5 s each on 16 vCPUs (AMD EPYC, Intel Xeon).", "HSE06 band edges of a bulk crystal in our DFT code, 2 runs (2 to 6 atoms): 6 to 9 s each on 16 vCPUs (AMD EPYC).", "r²SCAN+rVV10 relaxation of a slab in our DFT code, 3 runs (48 to 180 atoms): 23 to 547 s each on 16 vCPUs (AMD EPYC).", "r²SCAN+rVV10 single point of a slab in our DFT code, 3 runs (48 to 180 atoms): 21 to 405 s each on 16 vCPUs (AMD EPYC)."]}